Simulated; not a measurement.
{"material": "amorphous Si₅₆La₂₉Mg₁₅ oxynitride with 34% N", "family": "silicate, aluminate and oxynitride glasses", "design": {"Al": 0, "Mg": 15, "Sr": 0, "La": 29, "Y": 0, "Sc": 0, "Ta": 0, "Ti": 0, "nitrogen": 34}, "nominal_atomic_percent": {"Si": 22.79, "La": 11.8, "Mg": 6.1, "O": 39.14, "N": 20.16}, "method": "One small cell of this glass, which a learned potential quenched from the melt. r²SCAN in the DFT code relaxed the atoms without spin, in a cell whose volume the potential had set, and HSE06 was run on the result. A gap lies between a cell's highest filled and lowest empty levels at Γ, so tail and defect states count. The formation energy is from the elements' crystals and O₂ and N₂ molecules, with no correction. The quench is many orders of magnitude faster than any real melt's, and the glass has no hydrogen or pores, so a deposited film may be denser or lighter. This composition may crystallise, unmix or lose nitrogen when it is really melted.", "check_against_measurements": "None of these values has been checked against measurements.", "atoms_in_the_cell": {"La": 9, "Mg": 5, "N": 17, "O": 31, "Si": 19}, "shows_crystalline_order": false, "formation_energy_ev_per_atom": -2.446, "r2scan_gap_ev": 2.844, "hse06_gap_ev": 3.73, "relaxation": {"converged": true, "steps": 7, "energy_change_ev": -0.153, "largest_force_left_ev_per_angstrom": 0.052}, "structure_from_the_learned_potential": {"cubic_cell_side_angstrom": 10.287, "positions_angstrom": {"La": [[5.923, 6.22, 1.089], [5.621, 2.579, 4.127], [0.693, 3.937, 0.578], [4.129, 9.24, 4.059], [5.676, 7.629, 7.159], [7.815, 9.491, 4.244], [9.215, 8.087, 0.392], [8.735, 5.872, 3.723], [2.558, 5.85, 5.495]], "Mg": [[9.176, 3.641, 6.575], [3.308, 8.281, 0.151], [5.734, 4.188, 7.422], [3.241, 1.493, 9.295], [1.492, 2.897, 6.416]], "N": [[4.735, 1.145, 0.474], [0.347, 10.127, 1.28], [9.774, 5.506, 9.364], [6.054, 3.344, 1.641], [2.182, 9.772, 9.501], [3.378, 6.263, 0.709], [6.695, 7.359, 4.686], [0.667, 7.508, 5.093], [1.824, 4.919, 2.684], [5.546, 2.23, 6.876], [8.907, 3.703, 2.047], [4.373, 6.149, 3.321], [3.99, 0.969, 5.005], [0.976, 2.329, 2.862], [9.678, 0.083, 9.15], [0.645, 4.756, 6.752], [7.821, 0.957, 7.875]], "O": [[6.665, 4.79, 3.966], [7.435, 6.946, 9.064], [2.94, 2.257, 7.447], [3.863, 7.809, 5.704], [2.604, 3.503, 4.848], [7.446, 1.425, 5.189], [1.333, 1.935, 9.964], [6.35, 9.735, 6.246], [6.134, 0.117, 2.686], [1.831, 9.349, 6.807], [1.288, 9.884, 3.762], [4.854, 5.342, 8.823], [5.013, 8.716, 1.04], [7.188, 10.006, 0.172], [3.682, 7.941, 8.463], [9.387, 3.592, 4.628], [2.168, 7.64, 2.75], [0.573, 7.331, 7.8], [7.422, 4.593, 10.173], [2.063, 5.221, 8.957], [3.645, 3.587, 0.031], [7.922, 6.83, 1.73], [9.563, 9.454, 6.509], [3.642, 2.768, 2.498], [9.714, 8.148, 2.897], [8.167, 2.134, 0.085], [10.17, 1.833, 6.869], [9.291, 1.083, 3.309], [7.732, 4.662, 7.557], [4.076, 0.091, 7.69], [5.081, 5.395, 5.933]], "Si": [[2.89, 9.298, 8.053], [9.455, 0.536, 7.473], [5.661, 6.004, 4.467], [4.612, 2.685, 1.117], [0.859, 0.365, 10.072], [0.562, 8.369, 6.522], [5.719, 10.198, 1.084], [9.576, 2.75, 3.284], [8.127, 5.456, 8.949], [2.968, 6.15, 2.365], [3.522, 5.167, 9.7], [8.09, 0.764, 9.542], [0.533, 0.642, 2.704], [0.648, 5.674, 8.125], [7.603, 3.378, 1.003], [2.29, 3.375, 3.269], [6.708, 1.022, 6.602], [0.873, 8.27, 3.606], [4.062, 1.404, 6.613]]}}, "structure_relaxed_by_dft": {"cubic_cell_side_angstrom": 10.287, "positions_angstrom": {"La": [[5.929, 6.215, 1.146], [5.633, 2.567, 4.091], [0.678, 3.903, 0.574], [4.107, 9.267, 4.081], [5.688, 7.675, 7.156], [7.789, 9.493, 4.262], [9.262, 8.051, 0.408], [8.756, 5.861, 3.752], [2.609, 5.841, 5.568]], "Mg": [[9.166, 3.578, 6.575], [3.359, 8.286, 0.148], [5.758, 4.193, 7.435], [3.223, 1.502, 9.29], [1.475, 2.857, 6.386]], "N": [[4.7, 1.157, 0.465], [0.366, 10.121, 1.287], [9.782, 5.546, 9.388], [6.019, 3.37, 1.611], [2.205, 9.767, 9.53], [3.398, 6.275, 0.714], [6.686, 7.4, 4.628], [0.729, 7.504, 5.081], [1.809, 4.916, 2.646], [5.553, 2.24, 6.868], [8.874, 3.664, 2.044], [4.346, 6.133, 3.35], [3.982, 1.02, 4.991], [0.966, 2.33, 2.858], [9.689, 0.081, 9.158], [0.621, 4.699, 6.774], [7.805, 0.879, 7.872]], "O": [[6.673, 4.834, 3.932], [7.455, 6.954, 9.056], [2.94, 2.289, 7.45], [3.852, 7.842, 5.743], [2.585, 3.526, 4.836], [7.494, 1.455, 5.218], [1.32, 1.925, 9.963], [6.316, 9.762, 6.18], [6.113, 0.189, 2.705], [1.804, 9.379, 6.849], [1.271, 9.879, 3.767], [4.845, 5.331, 8.828], [5.034, 8.74, 1.073], [7.186, 10.019, 0.206], [3.697, 7.956, 8.472], [9.381, 3.579, 4.623], [2.17, 7.648, 2.718], [0.643, 7.294, 7.768], [7.42, 4.621, 10.186], [2.073, 5.236, 8.936], [3.588, 3.584, 0.026], [7.987, 6.782, 1.7], [9.548, 9.383, 6.53], [3.629, 2.783, 2.497], [9.734, 8.099, 2.889], [8.128, 2.158, 0.02], [10.161, 1.769, 6.844], [9.277, 1.065, 3.301], [7.753, 4.647, 7.585], [4.073, 0.097, 7.677], [5.131, 5.432, 5.944]], "Si": [[2.893, 9.304, 8.062], [9.444, 0.481, 7.474], [5.668, 6.03, 4.459], [4.573, 2.703, 1.105], [0.867, 0.353, 10.078], [0.588, 8.354, 6.513], [5.707, 10.235, 1.107], [9.561, 2.729, 3.284], [8.135, 5.466, 8.962], [2.96, 6.148, 2.366], [3.509, 5.17, 9.705], [8.09, 0.746, 9.544], [0.527, 0.639, 2.71], [0.638, 5.651, 8.123], [7.573, 3.378, 0.98], [2.28, 3.386, 3.263], [6.708, 1.035, 6.593], [0.89, 8.264, 3.594], [4.056, 1.429, 6.613]]}}, "run_times": ["a learned potential's quench at 7 K/ps in LAMMPS, 4 melts to a run, 4 runs (398 to 403 atoms): 4,388 to 4,665 s each on 4 vCPUs (AMD EPYC).", "a learned potential's quench of 6 small cells in LAMMPS (81 atoms): 245 s on 4 vCPUs (AMD EPYC).", "r²SCAN relaxation, 6 runs (81 atoms): 33 to 94 s each on 16 vCPUs (AMD EPYC, Intel Xeon).", "r²SCAN single point, 6 runs (81 atoms): 5 to 16 s each on 16 vCPUs (AMD EPYC, Intel Xeon).", "HSE06 single point, 6 runs (81 atoms): 12 to 20 s each on 16 vCPUs (AMD EPYC, Intel Xeon)."]}